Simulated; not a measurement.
{"title": "C dissolved in TaSi₂, between its sites and at its vacancies", "series": ["C in silicides, at vacancies", "C in silicides, between the sites", "Light impurities in TaSi₂, at Si vacancies", "Light impurities in TaSi₂, at Ta vacancies", "Light impurities in TaSi₂, between the sites"], "method": "Plane-wave PAW DFT in VASP 6.6.1, in a neutral periodic cell of the ideal crystal, of fixed size, with no spin–orbit coupling. The supercells have no spin, though PBEsol tested the guest's main structures for a moment. The learned potentials PET-OMat-S 1.0 and PET-MAD-S 1.6 proposed structures and shaped the optimiser's steps, and give none of the values. r²SCAN relaxed them with quicker settings: a coarse 2×2×2 k-mesh, a smearing of 0.2 eV, a cutoff of 400 eV, and softer PAW datasets, some with fewer semicore shells. Those also gave the guest's force constants, by central differences with the host held still. Its final energies are single points at 500 eV, with the recommended or harder datasets, on a 5×4×4 mesh in the coarse mesh's density (Harris's energy), extrapolated from a smearing of 0.1 eV to none. For those each structure was given any symmetry that it had within 0.1 Å, and stretched to those datasets' lattice, which was relaxed at 800 eV. r²SCAN+rVV10, PBEsol and RPBE gave single points at those structures on the coarse mesh, stretched to each one's own lattice (for r²SCAN+rVV10 only to first order, by the pressure), and take r²SCAN's correction for the mesh and its force constants. Each relaxed its own gases and elements.", "search": "Each potential relaxed the guest from starts all over the crystal and within 2.8 Å of each vacancy, and shook the lowest forms. Forms with a neighbour of another element in the vacancy, and the guest at that neighbour's site, were also sought. r²SCAN screened the unlike low ones by single points, and relaxed the likeliest. A lower form can be missed, and the guest meets no other defect or guest. Twenty random cases were searched again, harder and from another seed but with the same potentials. They gave no lower interstitial, and one trap that was 0.04 eV lower. ", "definitions": "A solution energy is that of putting one guest atom in the crystal, in the lowest form found, and is positive where that costs energy. It's static unless it has the zero-point energies, of the guest and the gas alone. At a vacancy the guest may take the empty site or lie beside it, and the removed atom joins its own pure element (diamond-cubic Si; body-centred cubic Ta), so those energies are lower in a crystal that is poor in that element, and the sites are not for one equilibrium. A binding energy is that gained when an interstitial guest meets a vacancy that is already there. A solubility is the guests per host atom in equilibrium with 1 bar of each named gas, for an ideal gas and guests that don't meet. Above about −2 it only says how far the guest's activity must fall for the solution to be dilute, and any compound that the guest forms with the host would cap it. Values at a temperature count the guest's own harmonic vibrations and its equivalent places, but not the host's vibrations, expansion, melting or changes of phase, which can be worth a decade or two. A relaxation volume is the defect's swelling of the crystal at a fixed shape: the rise in the cell's pressure times its volume, over the bulk modulus for an even scaling of the perfect crystal. A free crystal's can differ much where the crystal is anisotropic or its atoms shift under pressure, and a small one even in sign. The strain energy is roughly what the even swelling would release, and hasn't been taken off.", "known_errors": "We found no sound measurement for this sort of guest and host, so these values are unchecked. In tests, a still finer mesh moved solution and binding energies by up to 0.07 eV (6%) in eight cases, harder datasets at 600 eV by up to 0.04 eV (1%) in six, and a self-consistent density moved five solution energies by up to 0.03 eV (1%). Seventeen metals' vacancies were within 3% of a second program's. The fine mesh's own correction can be 0.6 eV (20 to 60%), so the other methods, which borrow it, aren't wholly independent. The cell's size wasn't tested. Relaxation volumes come from the coarse mesh, and were up to 12% off for five interstitials, and probably about 20% for copper's vacancy, though one doubtful test gave 50%.", "host": {"name": "TaSi₂", "structure": "CrSi₂ type", "space_group": "P6_222 (180)", "r²SCAN lattice constants, Å": [4.782, 4.781, 6.559], "r²SCAN bulk modulus, under a uniform stretch with no relaxation, GPa": 198, "supercell": "162 sites, about 13 Å or more from their images", "formation energy, eV per atom": {"r²SCAN": -0.45, "r²SCAN+rVV10": -0.48, "PBEsol": -0.58, "RPBE": -0.45}, "r²SCAN mean Bader charges, e": {"Ta": 0.93, "Si": -0.47}}, "forms": {"as an interstitial": {"solution energy, eV": {"from diamond": {"static": {"r²SCAN": 3.45, "r²SCAN+rVV10": 3.5, "PBEsol": 3.46, "RPBE": 3.27}}, "from CH₄, leaving H₂": {"static": {"r²SCAN": 4.8, "r²SCAN+rVV10": 4.72, "PBEsol": 4.75, "RPBE": 4.71}, "with zero-point energies": {"r²SCAN": 4.27, "r²SCAN+rVV10": 4.19, "PBEsol": 4.23, "RPBE": 4.2}}}, "agreement": "r²SCAN, r²SCAN+rVV10, PBEsol and RPBE put the static solution energy from diamond from 3.27 to 3.50 eV, a spread of 7% of r²SCAN's value.", "log₁₀ of the solubility in this form": {"under CH₄ and H₂": {"100 °C": {"r²SCAN": -54.8, "r²SCAN+rVV10": -53.7, "PBEsol": -54.2, "RPBE": -53.8}, "400 °C": {"r²SCAN": -28.2, "r²SCAN+rVV10": -27.6, "PBEsol": -27.9, "RPBE": -27.7}, "800 °C": {"r²SCAN": -15.6, "r²SCAN+rVV10": -15.2, "PBEsol": -15.4, "RPBE": -15.3}}}, "r²SCAN's lowest form": {"form": "The guest lies 1.47 Å from the nearest site, which is one of Si.", "guest's nearest atoms' distances, Å": {"Si": [1.76, 1.76], "Ta": [2.0]}, "guest's Bader charge, e": -2.38, "guest's Bader volume, Å³": 12.0, "quanta of the guest's vibrations, meV": [55, 95, 113], "relaxation volume, Å³": 11.7, "strain energy of the fixed cell, eV": 0.04, "atoms around the guest (x y z from it, Å)": "Si -0.17 -1.65 0.61; Si 0.17 1.65 0.61; Ta 0.00 0.00 -2.00; Ta -2.28 0.00 0.41; Ta 2.28 0.00 0.41; Si -1.24 -0.75 2.67; Si 1.24 0.75 2.67; Si -2.32 -1.43 -1.82; Si 2.32 1.43 -1.82; Si 0.07 2.75 -1.82; Si -0.07 -2.75 -1.82; Si 2.45 -1.42 -1.81; Si -2.45 1.42 -1.81"}}, "at the Si vacancy": {"lone vacancy's formation energy, eV": {"r²SCAN": 1.94, "r²SCAN+rVV10": 2.07, "PBEsol": 2.31, "RPBE": 1.82}, "solution energy, with the making of the vacancy, eV": {"from diamond": {"static": {"r²SCAN": 3.41, "r²SCAN+rVV10": 3.45, "PBEsol": 3.52, "RPBE": 3.27}}, "from CH₄, leaving H₂": {"static": {"r²SCAN": 4.76, "r²SCAN+rVV10": 4.67, "PBEsol": 4.82, "RPBE": 4.71}, "with zero-point energies": {"r²SCAN": 4.13, "r²SCAN+rVV10": 4.04, "PBEsol": 4.2, "RPBE": 4.11}}}, "binding energy, eV": {"static": {"r²SCAN": 1.99, "r²SCAN+rVV10": 2.13, "PBEsol": 2.24, "RPBE": 1.82}, "with zero-point energies": {"r²SCAN": 2.08, "r²SCAN+rVV10": 2.22, "PBEsol": 2.34, "RPBE": 1.91}}, "agreement": "r²SCAN, r²SCAN+rVV10, PBEsol and RPBE put the static binding energy from 1.82 to 2.24 eV, a spread of 21% of r²SCAN's value.", "log₁₀ of the vacancies per host atom that would trap half of the guests": {"100 °C": {"r²SCAN": -28.9, "r²SCAN+rVV10": -30.8, "PBEsol": -32.4, "RPBE": -26.7}, "400 °C": {"r²SCAN": -16.7, "r²SCAN+rVV10": -17.8, "PBEsol": -18.7, "RPBE": -15.5}, "800 °C": {"r²SCAN": -11.1, "r²SCAN+rVV10": -11.8, "PBEsol": -12.3, "RPBE": -10.3}}, "in r²SCAN": {"form": "The guest is on a site of Si, 0.13 Å from its centre.", "guest's nearest atoms' distances, Å": {"Si": [2.38, 2.62, 2.66, 2.78, 2.89], "Ta": [2.4, 2.49, 2.64, 2.7, 2.77]}, "guest's Bader charge, e": -1.21, "guest's Bader volume, Å³": 12.4, "quanta of the guest's vibrations, meV": [17, 24, 39], "relaxation volume, Å³": -6.6, "strain energy of the fixed cell, eV": 0.01, "atoms around the guest (x y z from it, Å)": "Si -0.07 -1.24 -2.03; Ta -0.01 1.39 -1.95; Ta 1.12 -0.58 2.14; Si -2.30 -1.25 0.10; Ta 0.00 -2.64 0.10; Si -1.21 0.69 2.27; Ta 2.30 1.41 0.09; Ta -2.36 1.45 0.09; Si 2.46 -1.29 0.07; Si 0.04 2.89 0.12; Si -2.35 0.03 -2.09; Si -1.22 -1.92 2.27; Si 2.46 0.02 -2.10; Si 1.17 2.22 2.28"}}, "at the Ta vacancy": {"lone vacancy's formation energy, eV": {"r²SCAN": 3.37, "r²SCAN+rVV10": 3.46, "PBEsol": 3.29, "RPBE": 3.0}, "solution energy, with the making of the vacancy, eV": {"from diamond": {"static": {"r²SCAN": 5.8, "r²SCAN+rVV10": 5.88, "PBEsol": 5.72, "RPBE": 5.34}}, "from CH₄, leaving H₂": {"static": {"r²SCAN": 7.15, "r²SCAN+rVV10": 7.1, "PBEsol": 7.01, "RPBE": 6.79}, "with zero-point energies": {"r²SCAN": 6.58, "r²SCAN+rVV10": 6.53, "PBEsol": 6.47, "RPBE": 6.25}}}, "binding energy, eV": {"static": {"r²SCAN": 1.03, "r²SCAN+rVV10": 1.08, "PBEsol": 1.02, "RPBE": 0.93}, "with zero-point energies": {"r²SCAN": 1.05, "r²SCAN+rVV10": 1.11, "PBEsol": 1.05, "RPBE": 0.95}}, "agreement": "r²SCAN, r²SCAN+rVV10, PBEsol and RPBE put the static binding energy from 0.93 to 1.08 eV, a spread of 15% of r²SCAN's value.", "log₁₀ of the vacancies per host atom that would trap half of the guests": {"100 °C": {"r²SCAN": -15.1, "r²SCAN+rVV10": -15.8, "PBEsol": -15.0, "RPBE": -13.7}, "400 °C": {"r²SCAN": -8.8, "r²SCAN+rVV10": -9.2, "PBEsol": -8.7, "RPBE": -8.0}, "800 °C": {"r²SCAN": -5.9, "r²SCAN+rVV10": -6.1, "PBEsol": -5.8, "RPBE": -5.4}}, "in r²SCAN": {"form": "The guest lies 1.25 Å from the nearest site, which is one of Ta. Site with no atom of its own within 0.7 Å: Ta (1.2 Å from the guest).", "guest's nearest atoms' distances, Å": {"Si": [1.86, 1.92, 1.98, 1.99]}, "guest's Bader charge, e": -2.55, "guest's Bader volume, Å³": 14.2, "quanta of the guest's vibrations, meV": [55, 77, 80], "relaxation volume, Å³": -0.6, "strain energy of the fixed cell, eV": 0.0, "atoms around the guest (x y z from it, Å)": "Si 1.47 -1.13 -0.14; Si -0.30 -0.24 -1.89; Si -0.21 0.94 1.73; Si 1.22 1.55 -0.25; Ta -0.02 -1.71 1.90; Si -1.24 -2.57 -0.24; Si -2.38 -0.33 1.93; Si 2.38 -0.33 2.01; Si -1.20 3.11 -0.22; Ta 0.01 2.40 -2.45; Si 2.31 0.91 -2.40; Si -2.35 0.96 -2.36"}}}, "run_times": ["a perfect crystal, relaxed in r²SCAN in VASP, 5 runs (1 to 9 atoms): 60 to 698 s each on 32 vCPUs (AMD EPYC, Intel Xeon).", "a perfect crystal, relaxed in PBEsol in VASP, 4 runs (1 to 9 atoms): 35 to 310 s each on 32 vCPUs (AMD EPYC, Intel Xeon).", "a perfect crystal, relaxed in RPBE in VASP, 4 runs (1 to 9 atoms): 33 to 345 s each on 32 vCPUs (AMD EPYC, Intel Xeon).", "a perfect crystal, relaxed in r²SCAN+rVV10 in VASP, 4 runs (1 to 9 atoms): 68 to 308 s each on 32 vCPUs (AMD EPYC, Intel Xeon).", "a reference gas, relaxed in r²SCAN in VASP, with its vibrations, 2 runs (2 to 5 atoms): 197 to 443 s each on 16 vCPUs (AMD EPYC).", "a reference gas, relaxed in PBEsol in VASP, with its vibrations, 2 runs (2 to 5 atoms): 195 to 223 s each on 16 vCPUs (AMD EPYC).", "a reference gas, relaxed in RPBE in VASP, with its vibrations, 2 runs (2 to 5 atoms): 90 to 269 s each on 16 vCPUs (AMD EPYC, Intel Xeon).", "a reference gas, relaxed in r²SCAN+rVV10 in VASP, with its vibrations, 2 runs (2 to 5 atoms): 550 to 2,214 s each on 16 vCPUs (AMD EPYC).", "single points in r²SCAN and r²SCAN+rVV10 in VASP, with Bader charges by critic2, and r²SCAN's levels on the fine mesh, 12 runs (161 to 163 atoms): 3,279 to 11,559 s each on 32 vCPUs (AMD EPYC, Intel Xeon).", "a PBEsol single point in VASP, on the coarse mesh, 12 runs (161 to 163 atoms): 905 to 2,875 s each on 16 vCPUs (AMD EPYC, Intel Xeon).", "a RPBE single point in VASP, on the coarse mesh, 12 runs (161 to 163 atoms): 1,089 to 1,982 s each on 16 vCPUs (AMD EPYC, Intel Xeon).", "a search for forms and paths with the learned potential PET-OMat-S 1.0, which only proposes structures (163 atoms): 1,787 s on 8 vCPUs (AMD EPYC).", "a search for forms and paths with the learned potential PET-MAD-S 1.6, which only proposes structures (163 atoms): 4,710 s on 8 vCPUs (AMD EPYC).", "the choice of the next runs, with any further paths from the learned potential PET-OMat-S 1.0, 9 runs: 2 to 381 s each on 4 vCPUs (AMD EPYC, Intel Xeon).", "a r²SCAN single point in VASP, to screen a proposed structure, 62 runs (161 to 163 atoms): 647 to 2,565 s each on 16 vCPUs (AMD EPYC, Intel Xeon).", "a r²SCAN relaxation in VASP, with the guest's force constants, 7 runs (162 to 163 atoms): 2,744 to 5,626 s each on 32 vCPUs (AMD EPYC, Intel Xeon).", "a r²SCAN search for a saddle in VASP, with the guest's force constants and a descent to its ends, 10 runs (163 atoms): 1,221 to 17,849 s each on 32 vCPUs (AMD EPYC, Intel Xeon).", "a r²SCAN search for a saddle in VASP, from an elastic band, with the guest's force constants and a descent to its ends, 2 runs (163 atoms): 5,054 to 20,120 s each on 32 vCPUs (AMD EPYC, Intel Xeon).", "PBEsol single points in VASP, with and without spin, 4 runs (162 to 163 atoms): 2,326 to 4,104 s each on 16 vCPUs (AMD EPYC, Intel Xeon).", "a search for single sites' forms with the learned potential PET-MAD-S 1.6, which only proposes structures, 2 runs (161 atoms): 593 to 690 s each on 4 vCPUs (AMD EPYC).", "a search for single sites' forms with the learned potential PET-OMat-S 1.0, which only proposes structures, 2 runs (161 atoms): 375 to 450 s each on 4 vCPUs (AMD EPYC).", "a r²SCAN relaxation in VASP, 2 runs (161 atoms): 1,169 to 3,046 s each on 32 vCPUs (AMD EPYC).", "a search for the guest's forms at a vacancy with the learned potential PET-OMat-S 1.0, which only proposes structures, 4 runs (162 atoms): 238 to 402 s each on 8 vCPUs (AMD EPYC, Intel Xeon).", "a search for the guest's forms at a vacancy with the learned potential PET-MAD-S 1.6, which only proposes structures, 2 runs (162 atoms): 519 s each on 8 vCPUs (AMD EPYC)."]}